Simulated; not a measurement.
{"series": "Competing phases: perovskite SrTiO₃ with 4 Ca for Sr in 8 formula units, made neutral, with its cations in a quasi-random order, stress-free", "what_changes": "what makes it neutral", "about": "These values are gathered from the members' own records, and the series may have further members that aren't given here. A pair of members is compared in the methods that have both. The methods disagree on it if two put it in opposite orders, each by more than any stated margin, and it's otherwise too close to tell if one is within that margin. Signs are counted likewise. A percentage is null where the mean size is within the margin. Agreement between methods doesn't show that they're right.", "quantities": [{"quantity": "its energy over the compounds into which it could split, in meV per formula unit", "methods_and_checks": ["DFT in VASP at 0 K, in small ordered cells, from structures that the learned potential PET-MAD proposed. Each functional has its own relaxations, but for HSE06, which is on the r²SCAN+rVV10 structures. For such cells it has no check against measurements. A doped cell is one arrangement in one shape of cell, either of which can decide the sign of a change."], "members": [{"member": "4 Hf for Ti", "note": "As the cell repeats, its added Ca and Hf atoms form an endless network of sites under 4 Å apart. ", "r²SCAN+rVV10": 145.0, "PBEsol": 135.1, "LDA": 150.0, "HSE06": 137.4}, {"member": "4 Zr for Ti", "note": "As the cell repeats, its added Ca and Zr atoms form an endless network of sites under 4 Å apart. ", "r²SCAN+rVV10": 157.4, "PBEsol": 140.4, "LDA": 157.6, "HSE06": 144.4}], "agreement": {"margin": 1.5, "all methods": {"on_each_member's_sign": {"agree": 2, "disagree": 0}, "on_each_pair's_order": {"agree": 1, "disagree": 0}}, "PBEsol against r²SCAN+rVV10": {"on_each_member's_sign": {"agree": 2, "disagree": 0}, "on_each_pair's_order": {"agree": 1, "disagree": 0}, "mean_difference": -13.5, "mean_absolute_difference_as_percent_of_the_mean_size": 8.9, "mean_absolute_difference_in_changes_between_members_as_percent_of_their_mean_size": 57.3}, "LDA against r²SCAN+rVV10": {"on_each_member's_sign": {"agree": 2, "disagree": 0}, "on_each_pair's_order": {"agree": 1, "disagree": 0}, "mean_difference": 2.6, "mean_absolute_difference_as_percent_of_the_mean_size": 1.7, "mean_absolute_difference_in_changes_between_members_as_percent_of_their_mean_size": 38.7}, "HSE06 against r²SCAN+rVV10": {"on_each_member's_sign": {"agree": 2, "disagree": 0}, "on_each_pair's_order": {"agree": 1, "disagree": 0}, "mean_difference": -10.3, "mean_absolute_difference_as_percent_of_the_mean_size": 6.8, "mean_absolute_difference_in_changes_between_members_as_percent_of_their_mean_size": 43.5}}}]}